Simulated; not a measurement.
{"film": "amorphous In–Ga–Zn oxide (In:Ga:Zn = 1:1:2)", "defect": "one added O", "series": "Added O atoms in amorphous In–Ga–Zn oxide (In:Ga:Zn = 1:1:2), from site to site", "method": "Plane-wave PAW DFT in our DFT code, at the one k-point (¼, ¼, ¼) and at the film's own fixed lattice. r²SCAN found the structures, with the middle of a smooth cutoff at 330 eV in the searches and then at 540 eV. HSE06, DD-PBE0 and HISS are single points at those structures, at 510 eV. DD-PBE0 has 1/ε∞ = 0.28 of exact exchange, by the film's calculated ε∞, and HISS is a double range-separated hybrid. An even number of electrons was relaxed without spin, and then tested for a lower magnetic state in r²SCAN, but in the hybrids only at a peroxide's saddles with a narrow gap. \"HSE06, relaxed\" is no single point, but has each structure converged again in HSE06. At each charge DFT relaxed starting structures about the site. Where a first round of those gave a form of the wanted sort, with an even number of electrons, a learned potential proposed more. The lowest form of that sort was taken, which needn't be the lowest in the cell. Where hops were searched, it then settled, step by step, into any lower minimum that it reaches with its charge kept, either over less than 0.2 eV or, if that minimum is no hop away, by a way no higher than its lowest hop. The film wasn't annealed about it. At −2 the added O is an oxide ion like the rest, and is taken to be the one that is left over when all O are matched to the perfect film's sites by the least movement. At 0 two O are bonded, as a peroxide. The first starts lay within about 3.5 Å of the chosen O, and were followed wherever they relaxed to. The charge −1, which has one hole within 4.2 Å of the added O, was searched from their forms. A single hole counts as trapped if two atoms have at least 0.45 of its spin in r²SCAN, by Hirshfeld's moments. r²SCAN tends to spread a hole, and to distort the film too little about it. It may find none where a hybrid would, and the hybrids' single points may bind one too weakly. That, or a missed form, would make the correlation energy U too low. So a hole was also relaxed in HSE06 directly, with the metals pushed back from one O near the defect, and the spin set there. It began from r²SCAN's lowest minimum, or from the form with no hole, and r²SCAN's starts may include its result. In \"HSE06, relaxed\", levels and comparisons between sites take the lower of the two forms, unless that hole went over 4.2 Å away. Where it's over 0.1 eV the lower, those comparisons leave out the other methods' values that involve this charge, as a film's means always do. They leave out those values in every method where HSE06's hole didn't stay at the defect, and r²SCAN's lies over 0.2 eV above one that spread or went elsewhere. A hop moves the defect by over 1.5 Å, or changes which anions are bonded to each other. It keeps its charge all the way, and in r²SCAN has a barrier back of at least 0.15 eV. Ways on which the charge leaves for a band weren't aimed at, and don't count. An oxide ion often moves by pushing on the next, so any O within 3 Å of it may make that move. But where the spare's own place moves no more than 1.5 Å, it's called a rearrangement, and isn't ranked among the ion's hops. A peroxide's paths were searched without spin, so a lower one on which its two holes part would be missed. A hop's barrier is r²SCAN's highest saddle over the start, with no zero-point energy or correction for images. Where it has several, those within 0.1 eV of that one were tested too, and some lower ones, as where its prefactor is large. So was every saddle at which a peroxide's bond is over 1.6 Å long, or shared with a third O, as the hybrids raise those. Its rate adds the waiting time over any of them that lengthens the wait by a quarter or more in some method. An untested one may still be the slowest. A rate is along that one way, and counts no time in any minimum but the start. A hop's end may fall further. A single hop may be undone, so these aren't the activation energies of diffusion. Climbing-image nudged elastic bands (NEBs) ran towards the likeliest neighbouring minima. A saddle was sought at each hump, and any that converged was relaxed down both sides, until saddles, or NEBs with no hump, joined the two ends, or a few rounds had run. The lowest hops found are given, with each sort of end in turn. Rates are from harmonic transition-state theory with quantum modes and no thermal expansion, times Skodje and Truhlar's tunnelling factor for a parabolic barrier. A prefactor is one saddle's rate divided by exp(−barrier/kT), so it includes the zero-point energy, which the barrier leaves out. Every method's rate has r²SCAN's prefactor, in which any other mode within 15 cm⁻¹ of zero counts as 15. The modes are the whole cell's, at the lower cutoff. Structures and charges are r²SCAN's. A way that was still unjoined after a few rounds of NEBs was dropped, unless those put it under every joined hop, in which case more were run. In, Ga and Zn count as bonded to O, F or N within 2.65, 2.35 and 2.5 Å, and to Cl within 0.35 more. Two anions are bonded within 2.1 Å, or 2.3 with Cl. A metal's count of O leaves out an added O₂. Its bond to O is broken or made if it passes that length by 0.15 Å on both sides.", "film's_making": "The film is modelled by 8 cubic, periodic and stoichiometric cells of 162 atoms, with no surface and no hydrogen of their own. A learned potential cooled each from a melt, at 30 K/ps from 1,900 to 700 K, at no pressure. Most compositions were cooled more slowly, but those like this one then tend to crystallise. r²SCAN relaxed the cells to zero pressure, though a cube keeps a shear stress of about 1 GPa, and aged them: it put a vacancy (neutral, and +2) or a proton at each O, or a hydride beside each metal atom, relaxed, undid that and relaxed again, and kept any form that was over 0.04 eV lower with no O–O or metal–metal bond. A wider search can still find lower ones. A sputtered or ALD film isn't made so, and its structure may differ.", "known_errors": "At 14 sites of seven such defects in two compositions, r²SCAN's search was repeated with about twice the starts and paths. Two, of F and Cl in an O's place, found lower starts and hadn't ended. Of the others' 14 lowest barriers, eight stayed within 0.05 eV, and six fell, by 3 to 23%, so a lower hop is often missed. Converged again in cells four times as large, in r²SCAN at the lower cutoff, 13 barriers moved by 0.06 eV (root mean square; 4% of their mean), and one of them by about 20%. Another, which moves 26 atoms, didn't converge there. At the same structures, 94 r²SCAN barriers, none of them O₂'s, differed in VASP by 0.05 eV (root mean square; 4% of their mean), and the oxide ion's by 9%. Against the RPA at the same structures, 131 barriers of F, Cl, N₂ and the oxide ion differed by 8% in r²SCAN, 4% in HSE06, 5% in DD-PBE0 and 14% in HISS (root mean squares, over their mean of 1.3 eV). But 31 of a peroxide were on average 5% under the RPA's in r²SCAN, and 28% over it in HSE06, 33% in DD-PBE0 and 55% in HISS. These defects' prefactors weren't tested, and nor was the harmonic approximation.", "lab_check": "We know of no measured barrier or rate that is surely this defect's, so these values are unchecked.", "cell": {"atoms": "In18 Ga18 Zn36 O90", "side_Å": 12.81, "film's_density_g/cm³": 5.67}, "site": "cell 1, site 132, an O that was chosen at random, apart from its cell's others", "charges": [{"charge": "−2", "start": {"it_is": "an oxide ion", "its_anions": [{"atom": "O", "its_metals_(and_how_many_O_each_has)": "Ga at 1.81 Å (4 O), Zn at 1.93 Å (4 O), In at 2.17 Å (6 O)", "Bader_charge_e": -1.29}]}, "other_charges'_lowest_forms,_with_electrons_at_the_conduction_edge": {"0": {"away_Å": 5.3, "over_this_start,_with_that_move_but_no_barrier_eV": {"r²SCAN": 1.15, "HSE06": 1.59, "DD-PBE0": 2.46, "HISS": 2.51, "HSE06, relaxed": 1.65}}, "−1": {"away_Å": 0.0, "over_this_start,_with_that_move_but_no_barrier_eV": {"HSE06, relaxed": 1.49}}}, "search": "22 relaxations at neighbouring places, 23 NEBs and 20 saddles, some of which may be the same", "hops": [{"hop": "the spare oxide ion moves on", "the_spare's_place_moves,_whichever_O_takes_it,_by_Å": 4.55, "saddles_on_the_way": 2, "film's_change": {"furthest_move": "O by 1.69 Å", "move_over_0.5_Å": "8 O, 2 In, 2 Zn and 1 Ga", "bonds_broken": "5 In–O and 4 Zn–O", "bonds_made": "2 In–O, 1 Ga–O and 6 Zn–O"}, "saddle": {"its_unstable_mode_moves_most": "Zn", "moving_O's_metals": "Zn at 1.87 Å (4 O), Zn at 2.00 Å (5 O), In at 2.08 Å (5 O)", "atoms_within_3.5_Å_of_the_moving_O_xyz": "O 0.00 0.00 0.00; Zn 0.01 -1.20 -1.43; Zn -1.82 -0.31 0.77; In 1.94 0.35 0.65; O -2.46 0.21 -1.19; O 0.46 2.31 1.68; O -1.15 -2.08 1.76; Zn 0.61 -1.76 2.49; Zn -1.60 1.88 -1.94; O 1.71 -0.09 2.68; O 2.94 0.41 -1.22; O -1.45 -2.73 -1.21; O 1.49 -2.16 -2.10; Zn -1.30 2.19 2.34; O -2.67 0.95 1.99; O 3.02 -1.55 0.76", "imaginary_wavenumber_cm⁻¹": 68}, "end": {"it_is": "an oxide ion", "its_anions": [{"atom": "O", "its_metals_(and_how_many_O_each_has)": "Zn at 1.90 Å (4 O), Zn at 1.99 Å (4 O), In at 2.10 Å (5 O)", "Bader_charge_e": -1.27}]}, "end_over_the_start_eV": {"r²SCAN": 0.26, "HSE06": 0.32, "DD-PBE0": 0.33, "HISS": 0.4, "HSE06, relaxed": 0.32}, "barrier_eV": {"r²SCAN": 0.46, "HSE06": 0.49, "DD-PBE0": 0.5, "HISS": 0.54, "HSE06, relaxed": 0.5}, "barrier's_range_across_methods": {"eV": 0.08, "percent_of_their_mean": 17}, "zero-point_change_eV": 0.0, "rates": {"100 °C": {"prefactor_THz": 2.4, "log10_of_the_rate_per_second": {"r²SCAN": 6.2, "HSE06": 5.7, "DD-PBE0": 5.6, "HISS": 5.0, "HSE06, relaxed": 5.6}, "range_in_decades": 1.1}, "250 °C": {"prefactor_THz": 2.4, "log10_of_the_rate_per_second": {"r²SCAN": 7.9, "HSE06": 7.6, "DD-PBE0": 7.6, "HISS": 7.1, "HSE06, relaxed": 7.5}, "range_in_decades": 0.8}, "400 °C": {"prefactor_THz": 2.4, "log10_of_the_rate_per_second": {"r²SCAN": 8.9, "HSE06": 8.7, "DD-PBE0": 8.6, "HISS": 8.3, "HSE06, relaxed": 8.6}, "range_in_decades": 0.6}}, "notes": ["Much of the cell rearranges on the way, so its barrier and prefactor may depend strongly on the cell's size."]}, {"hop": "the spare oxide ion moves on", "the_spare's_place_moves,_whichever_O_takes_it,_by_Å": 1.67, "saddles_on_the_way": 2, "film's_change": {"furthest_move": "O by 1.67 Å", "move_over_0.5_Å": "4 O, 3 Zn and 1 Ga", "bonds_broken": "1 Ga–O and 3 Zn–O", "bonds_made": "2 Ga–O and 3 Zn–O"}, "saddle": {"its_unstable_mode_moves_most": "O", "moving_O's_metals": "Ga at 1.79 Å (4 O), In at 2.04 Å (6 O)", "atoms_within_3.5_Å_of_the_moving_O_xyz": "O 0.00 0.00 0.00; Ga -0.95 0.99 -1.15; In -0.92 -0.76 1.66; Ga -0.75 -1.83 -1.46; O -0.41 -2.50 0.26; O -1.95 -0.42 -1.87; O 2.16 -0.47 -1.68; O 0.27 1.37 -2.49; Zn 2.12 1.48 -1.57; O -1.67 2.49 -0.42; O -1.44 1.15 2.44; O -3.16 -0.38 0.97; O 0.81 -0.31 3.29; Zn 1.08 -0.31 -3.29; O 1.77 2.98 -0.35", "imaginary_wavenumber_cm⁻¹": 122}, "end": {"it_is": "an oxide ion", "its_anions": [{"atom": "O", "its_metals_(and_how_many_O_each_has)": "Ga at 1.88 Å (5 O), Ga at 1.92 Å (5 O), In at 2.09 Å (6 O)", "Bader_charge_e": -1.29}]}, "end_over_the_start_eV": {"r²SCAN": 0.89, "HSE06": 0.93, "DD-PBE0": 0.95, "HISS": 1.04, "HSE06, relaxed": 0.93}, "barrier_eV": {"r²SCAN": 1.11, "HSE06": 1.13, "DD-PBE0": 1.16, "HISS": 1.24, "HSE06, relaxed": 1.14}, "barrier's_range_across_methods": {"eV": 0.14, "percent_of_their_mean": 12}, "zero-point_change_eV": -0.02, "rates": {"100 °C": {"prefactor_THz": 7.8, "log10_of_the_rate_per_second": {"r²SCAN": -2.0, "HSE06": -2.4, "DD-PBE0": -2.7, "HISS": -3.9, "HSE06, relaxed": -2.5}, "range_in_decades": 1.8}, "250 °C": {"prefactor_THz": 7.2, "log10_of_the_rate_per_second": {"r²SCAN": 2.2, "HSE06": 1.9, "DD-PBE0": 1.7, "HISS": 0.9, "HSE06, relaxed": 1.9}, "range_in_decades": 1.3}, "400 °C": {"prefactor_THz": 6.9, "log10_of_the_rate_per_second": {"r²SCAN": 4.6, "HSE06": 4.3, "DD-PBE0": 4.2, "HISS": 3.5, "HSE06, relaxed": 4.3}, "range_in_decades": 1.0}}}], "barriers_of_the_other_hops_that_were_found,_in_r²SCAN_at_the_lower_cutoff_eV": [1.32, 1.36, 2.14], "notes": ["r²SCAN's search also met a minimum 0.17 eV under the start, with the defect 4.9 Å away and 19 of the atoms moved by over 0.5 Å. That may be a gain of the film's own."]}, {"charge": "0", "start": {"it_is": "a peroxide ion", "bonds": ["O–O at 1.478 Å"], "its_anions": [{"atom": "O", "its_metals_(and_how_many_O_each_has)": "In at 2.17 Å (6 O), Ga at 2.25 Å (5 O)", "Bader_charge_e": -0.67}, {"atom": "O", "its_metals_(and_how_many_O_each_has)": "Ga at 1.92 Å (4 O), Zn at 2.10 Å (4 O), Zn at 2.31 Å (4 O)", "Bader_charge_e": -0.75}]}, "other_charges'_lowest_forms,_with_electrons_at_the_conduction_edge": {"−1": {"away_Å": 5.3, "over_this_start,_with_that_move_but_no_barrier_eV": {"HSE06, relaxed": -0.16}}, "−2": {"away_Å": 5.3, "over_this_start,_with_that_move_but_no_barrier_eV": {"r²SCAN": -1.15, "HSE06": -1.59, "DD-PBE0": -2.46, "HISS": -2.51, "HSE06, relaxed": -1.65}}}, "search": "36 relaxations at neighbouring places, 21 NEBs and 29 saddles, some of which may be the same", "hops": [{"hop": "the O–O bond passes to another pair of O", "saddles_on_the_way": 4, "film's_change": {"furthest_move": "O by 2.72 Å", "move_over_0.5_Å": "4 O and 2 Zn", "bonds_broken": "2 In–O, 1 Ga–O and 5 Zn–O", "bonds_made": "3 In–O and 3 Zn–O"}, "saddle": {"its_unstable_mode_moves_most": "O", "bonds": ["O–O at 1.807 Å"], "its_anions": [{"atom": "O", "its_metals_(and_how_many_O_each_has)": "Ga at 1.88 Å (5 O), In at 2.18 Å (6 O), Zn at 2.27 Å (6 O)", "Bader_charge_e": -0.93}, {"atom": "O", "its_metals_(and_how_many_O_each_has)": "Ga at 1.97 Å (5 O), Zn at 2.08 Å (6 O), Zn at 2.19 Å (4 O)", "Bader_charge_e": -0.7}], "moving_O's_metals": "Ga at 1.97 Å (5 O), Zn at 2.08 Å (6 O), Zn at 2.19 Å (4 O)", "atoms_within_3.5_Å_of_the_moving_O_xyz": "O 0.00 0.00 0.00; O -0.38 -0.14 -1.76; Ga 1.40 0.29 -1.35; Zn -2.00 0.49 -0.30; O 0.81 0.68 1.85; Zn -0.57 -1.89 0.96; O -2.24 -1.53 -0.17; O 2.70 -0.70 -0.39; Zn -1.04 0.46 2.65; O 1.71 2.12 -0.96; O -1.20 2.72 -0.48; O 0.17 -2.99 -0.37; In -1.20 -2.15 -1.88; O -2.54 1.11 1.49; In 2.76 1.42 0.89; O -1.21 -1.54 2.70", "imaginary_wavenumber_cm⁻¹": 240}, "end": {"it_is": "a peroxide ion", "bonds": ["O–O at 1.526 Å"], "its_anions": [{"atom": "O", "its_metals_(and_how_many_O_each_has)": "Ga at 1.95 Å (5 O), Zn at 2.16 Å (5 O)", "Bader_charge_e": -0.68}, {"atom": "O", "its_metals_(and_how_many_O_each_has)": "Ga at 1.95 Å (5 O), Zn at 2.05 Å (5 O), In at 2.22 Å (6 O)", "Bader_charge_e": -0.77}]}, "end_over_the_start_eV": {"r²SCAN": 0.83, "HSE06": 0.79, "DD-PBE0": 0.77, "HISS": 0.65, "HSE06, relaxed": 0.8}, "barrier_eV": {"r²SCAN": 1.15, "HSE06": 1.41, "DD-PBE0": 1.44, "HISS": 1.56, "HSE06, relaxed": 1.46}, "barrier's_range_across_methods": {"eV": 0.41, "percent_of_their_mean": 29}, "zero-point_change_eV": -0.02, "other_saddles_that_slow_it": [{"over_r²SCAN's_highest_eV": {"r²SCAN": -0.09, "HSE06": -0.36, "DD-PBE0": -0.42, "HISS": -0.65}, "imaginary_wavenumber_cm⁻¹": 78, "zero-point_change_eV": 0.05, "prefactor_THz": {"100 °C": 1.8, "250 °C": 2.4, "400 °C": 2.7}}, {"over_r²SCAN's_highest_eV": {"r²SCAN": -0.09, "HSE06": -0.38, "DD-PBE0": -0.43, "HISS": -0.64}, "imaginary_wavenumber_cm⁻¹": 48, "zero-point_change_eV": 0.03, "prefactor_THz": {"100 °C": 2.2, "250 °C": 2.7, "400 °C": 2.9}}], "rates": {"100 °C": {"prefactor_THz": 4.1, "log10_of_the_rate_per_second": {"r²SCAN": -3.0, "HSE06": -6.4, "DD-PBE0": -6.9, "HISS": -8.5, "HSE06, relaxed": -7.1}, "range_in_decades": 5.5}, "250 °C": {"prefactor_THz": 3.8, "log10_of_the_rate_per_second": {"r²SCAN": 1.3, "HSE06": -1.0, "DD-PBE0": -1.3, "HISS": -2.5, "HSE06, relaxed": -1.5}, "range_in_decades": 3.8}, "400 °C": {"prefactor_THz": 3.6, "log10_of_the_rate_per_second": {"r²SCAN": 3.8, "HSE06": 2.0, "DD-PBE0": 1.8, "HISS": 0.9, "HSE06, relaxed": 1.6}, "range_in_decades": 2.9}}, "notes": ["Its rates count the other saddles given too, while the barrier and the prefactor beside them are those of r²SCAN's highest alone. A height over it is from single points at both saddles, as the search left them, with spin tested only at a narrow gap. Relaxed HSE06 takes HSE06's."]}], "barriers_of_the_other_hops_that_were_found,_in_r²SCAN_at_the_lower_cutoff_eV": [1.26, 1.3, 1.35, 1.39, 1.39], "notes": ["In r²SCAN, HSE06, DD-PBE0, HISS and relaxed HSE06, another charge's lowest form lies under the top of every hop that was found, so it may sooner change its charge in a film that has free electrons. Doing so in place may take more."]}], "note_on_the_runs": "A run of rough relaxations has up to four, with the time of all and the steps of the longest.", "run_times": ["rough r²SCAN relaxations of a search, in our DFT code, 15 runs (163 atoms): 331 to 2,252 s each on 4 vCPUs (AMD EPYC, Intel Xeon).", "rough r²SCAN bands, with their saddles and descents, in our DFT code, 44 runs (163 atoms): 246 to 4,011 s each on 4 vCPUs (AMD EPYC, AMD EPYC 9755, Intel Xeon).", "r²SCAN saddle search and single point, in our DFT code, 3 runs (163 atoms): 182 to 333 s each on 8 vCPUs (AMD EPYC).", "single points in HSE06, DD-PBE0, HISS, with the search for lower states, in our DFT code, 6 runs (163 atoms): 39 to 57 s each on one H100.", "HSE06 saddle search and single point, in our DFT code, 3 runs (163 atoms): 26 to 39 s each on one H100.", "r²SCAN relaxation and single point, in our DFT code, 3 runs (163 atoms): 125 to 388 s each on 8 vCPUs (AMD EPYC, Intel Xeon).", "HSE06 relaxation and single point, in our DFT code, 3 runs (163 atoms): 23 to 38 s each on one H100.", "the whole cell's rough r²SCAN force constants, by finite differences, in our DFT code, 7 runs (163 atoms): 164 to 214 s each on one H100.", "single points in r²SCAN, HSE06, DD-PBE0, HISS, with the search for lower states, in our DFT code, 3 runs (163 atoms): 45 to 76 s each on one H100."]}